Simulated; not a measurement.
{"formula": "NaAcTiO4", "space_group": "P4/nmm", "property": "Bader charges", "method": {"name": "r²SCAN, with Bader's analysis of the density", "program": "our DFT code", "known_error": "In our tests on over 100 crystals, our DFT code's and VASP's mean charges of an element differed by 0.01 e in the median, and by about 0.3 e at most, in perchlorates, where our DFT code's match a calculation with all the electrons."}, "notes": ["Sites are numbered by element in the order of the structure's list, and are given only where an element's atoms differ by 0.05 e or more.", "A Bader charge is not an oxidation state: in a salt it's usually smaller, and in an alloy it also counts how the atoms share the space.", "Our own script averages the atoms' charges, and gives any maximum of the density on a bond between two like atoms of a non-metal or metalloid to those atoms.", "The values leave out spin–orbit coupling.", "The remaining notes are on the crystal's structure and ground state.", "The gap in r²SCAN is typically 20 to 30% too narrow, by our tests."], "values": {"mean_charges_e": {"Na": 0.89, "Ac": 2.24, "Ti": 2.25, "O": -1.35}, "charges_of_unlike_sites_e": {"O1": -1.48, "O2": -1.23, "O3": -1.34}, "mean_basin_volumes_Å3": {"Na": 9.1, "Ac": 20.1, "Ti": 7.3, "O": 15.1}}, "structure": {"origin_choice": 2, "cell": {"a": 3.794, "c": 13.438}, "sites": [["Na", "2c", 0.25, 0.25, 0.0831], ["Ac", "2c", 0.25, 0.25, 0.3854], ["Ti", "2c", 0.25, 0.25, 0.7848], ["O", "2c", 0.25, 0.25, 0.5749], ["O", "2c", 0.25, 0.25, 0.9135], ["O", "4f", 0.75, 0.25, 0.2501]], "relaxed_in": "r²SCAN", "starting_structure": "a guess, made by putting other elements into another crystal's structure, and relaxing or resizing it with learned potentials"}, "ground_state": {"method": "r²SCAN", "program": "our DFT code", "energy_above_hull_meV_per_atom": 5, "magnetic_order": "none"}, "run_times": {"this_property": ["Our DFT code, r²SCAN single point with Bader charges (14 atoms, 196 k-points): 22 s on 4 vCPUs (Intel Xeon)."]}}